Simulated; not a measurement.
{"formula": "Y2RhIr3Si4", "space_group": "P-4m2", "property": "Bader charges", "method": {"name": "r²SCAN, with Bader's analysis of the density", "program": "our DFT code", "known_error": "In our tests on over 100 crystals, our DFT code's and VASP's mean charges of an element differed by 0.01 e in the median, and by about 0.3 e at most, in perchlorates, where our DFT code's match a calculation with all the electrons."}, "notes": ["Sites are numbered by element in the order of the structure's list, and are given only where an element's atoms differ by 0.05 e or more.", "A Bader charge is not an oxidation state: in a salt it's usually smaller, and in an alloy it also counts how the atoms share the space.", "Our own script averages the atoms' charges, and gives any maximum of the density on a bond between two like atoms of a non-metal or metalloid to those atoms.", "Electrons between the atoms, as in an electride, count as an atom's unless the density has a maximum there.", "The values leave out spin–orbit coupling."], "structure": {"cell": {"a": 4.056, "c": 9.943}, "sites": [["Y", "2g", 0, 0.5, 0.2506], ["Rh", "1a", 0, 0, 0], ["Ir", "1b", 0.5, 0.5, 0], ["Ir", "1c", 0.5, 0.5, 0.5], ["Ir", "1d", 0, 0, 0.5], ["Si", "2g", 0, 0.5, 0.628], ["Si", "2g", 0, 0.5, 0.8728]], "relaxed_in": "r²SCAN", "starting_structure": "a guess, made by putting other elements into another crystal's structure, and relaxing or resizing it with learned potentials"}, "values": {"mean_charges_e": {"Y": 1.79, "Rh": -0.99, "Ir": -1.69, "Si": 0.62}, "charges_of_unlike_sites_e": {"Ir1": -1.79, "Ir2": -1.65, "Ir3": -1.64, "Si1": 0.74, "Si2": 0.51}, "mean_basin_volumes_Å3": {"Y": 14.4, "Rh": 18.5, "Ir": 21.9, "Si": 12.6}}, "ground_state": {"method": "r²SCAN", "program": "our DFT code", "energy_above_hull_meV_per_atom": 0, "magnetic_order": "none"}, "run_times": {"this_property": ["Our DFT code, r²SCAN single point with Bader charges (10 atoms, 576 k-points): 67 s on 4 vCPUs (AMD EPYC)."]}}